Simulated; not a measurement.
{"material": "Im-3m W(111) on P6₃/m Ca₅P₃O₁₂F(0001)", "family": "metals on semiconductors and insulators", "design": {"substrate": "Ca5P3O12F", "film": "W", "fit": 1}, "method": "One abrupt interface between two stoichiometric slabs in vacuum, at 0 K, with the film strained to the substrate. Indices are on the axes of each space group's standard setting. Each crystal was relaxed beforehand in r²SCAN+rVV10 in VASP. The learned potential PET-MAD ranked its faces and endings, and with D3 chose the arrangement, and but for magnetic metals and some other magnets set the film's thinning and inner displacements and each slab's far face, which DFT holds as they are. r²SCAN+rVV10 in our DFT code (PAW, 480 eV, dipole correction) relaxed up to 6 Å on each side of the interface, and the same atoms of each slab alone, for up to three pairs of endings. The values are those of the pair with the highest work of separation less the cost of its two cuts, which is the potential's less what the bare slabs gain in DFT. Band edges are those of the unstrained bulk crystals in HSE06, plus any spin–orbit shift from r²SCAN in VASP, lined up by the atoms' potentials in each slab's middle, and followed to the interface along any field there.", "check_against_measurements": {"summary": "The barriers were compared with published measurements on 249 pairs, whatever face was measured and with a pair's two barriers related by its measured gap, and were 0.45 eV off for electrons and 0.53 for holes (root mean square), with the largest misses on wide gaps. Their differences between two substrates under one metal beat predicting none, though for electrons only narrowly without the gaps of over 5 eV, but those between two metals on one substrate didn't: they were 0.44 eV off against 0.38, though 70% of those measured at 0.2 eV or more had the right sign. The works were compared with those of 62 pairs, mostly from liquid drops on ceramics or glass and then raised by 28% (the median by which the solid metals' calculated surface energies exceed their liquids' measured surface tensions), and were 0.76 J/m² too high on average, most of all on nitrides, SiC and diamond, and their differences were worse than predicting none (1.04 against 0.54 J/m²). The dipole is unchecked. Where two metals' barriers were calculated to differ by 0.65 eV or more, the measured difference was typically a third of that, so a ranking of metals is the calculation's, and may not hold in real contacts. The 25 electron barriers that were calculated at 0.6 eV or less, with 1.5 eV or more for holes, were 0.5 eV too low on average. About a fifth of the library was added after this comparison: most of its magnets, ordered alloys and semimetals, every crystal of over 24 atoms, and those with Pr, Nd or a noble gas. Eleven electron barriers with those metals, seven of them Cr's, were then 0.77 eV off, or 0.43 without Cr on BN, which was 2.2 eV too low. Three more were stopped unfinished.", "properties": {"electron barrier": {"bar": "missed, with an error in a change of substrate of 0.63 eV, against a bar of 0.40 and 1.31 for predicting no change", "least_change_taken_as_resolved": "0.65 eV"}, "hole barrier": {"bar": "missed, with an error in a change of substrate of 0.80 eV, against a bar of 0.40 and 1.71 for predicting no change", "least_change_taken_as_resolved": "0.8 eV"}}, "failed": {"a barrier's change between two metals on one substrate": "an error of 0.44 eV, against a bar of 0.40 and 0.38 for predicting no change", "work of separation": "an error in a change of 1.04 J/m², against a bar of 0.45 and 0.54 for predicting no change"}}, "known_limit": "Against measurements of liquid metals on crystals with a gap, this method's works of separation did worse than predicting no change. They are those of ideal, clean faces, and can be many times the measured ones, above all on diamond, SiC and nitrides.", "warnings": ["Only those faces of Ca₅P₃O₁₂F that have small cells were tried, so it may have one of lower energy.", "Nothing tests how far the two crystals would react in time, or whether this interface could be grown. Other faces, endings or oxygen contents can give very different values."], "caution": "Some of these results are doubtful; see the notes after them.", "substrate": {"formula": "Ca5P3O12F", "space_group": "P6_3/m", "lattice_lengths_A": [9.32, 9.32, 6.859], "face": "(0001)", "cells_in_the_ending": 1, "outer_planes_before_relaxing": "Ca, O₃ at 0.5 Å, Ca₃P₃O₆F at 1.7 Å, O₃ at 3.0 Å (the cut goes through a plane of Ca₂, and leaves it partly filled, with Ca)", "on_the_relaxed_bare_face": "each element's outermost atom lies at a depth of 0.0 Å for Ca, 0.2 Å for O, 1.3 Å for F and 1.4 Å for P", "hse06_gap_eV": 7.54, "r2scan_rvv10_gap_without_spin_orbit_coupling_eV": 6.38, "spin_orbit_coupling_included": false, "bare_ionisation_energy_eV": 7.17, "bare_electron_affinity_eV": -0.38}, "film": {"formula": "W", "space_group": "Im-3m", "lattice_lengths_A": [3.159, 3.159, 3.159], "face": "(111)", "cells_in_the_ending": 1, "outer_planes_before_relaxing": "W, W at 0.9 Å, W at 1.8 Å, W at 2.7 Å", "note": "The lattice lengths are the unstrained crystal's, and the bare levels the strained film's.", "bare_work_function_eV": 4.17}, "fit": "4 cells of W(111) on 1 of Ca₅P₃O₁₂F(0001), with [1-10] along [11-20], in 75.2 Å² and 178 atoms; the film is strained by +4.3% and +4.3% in the plane and −2.5% along its normal", "values": {"electron_barrier_eV": 2.83, "hole_barrier_eV": 4.71, "work_of_separation_J_per_m2": 1.27, "shortest_distance_across_A": 2.1, "interface_dipole_eV": 1.71}, "standard_errors": {}, "definitions": {"electron_barrier_eV": "The substrate's conduction edge less the Fermi level.", "hole_barrier_eV": "The Fermi level less the substrate's valence edge.", "work_of_separation_J_per_m2": "The energy to part the interface into two relaxed slabs, with the film still strained.", "shortest_distance_across_A": "The shortest distance between an atom of the substrate and one of the film.", "interface_dipole_eV": "How far joining raises the film's levels against the substrate's, from where a common vacuum level puts them."}, "search": ["the learned potential PET-MAD, with D3's dispersion, relaxed 32 placings, and has a work of separation of 1.18 J/m² for this one", "Ca₅P₃O₁₂F ends, before relaxing and in one cell of its face, in Ca, O₃ at 0.5 Å, Ca₃P₃O₆F at 1.7 Å, O₃ at 3.0 Å (the cut goes through a plane of Ca₂, and leaves it partly filled, with Ca)"], "other_endings": [], "bonding": "shortest distance across 2.10 Å (W–O, the film's atom first); contacts within 1.17 times their covalent radii and 0.7 Å of both atoms' shortest: W–O 4.0 per nm² at 2.10–2.11 Å, W–Ca 5.3 per nm² at 3.15–3.59 Å", "structure": {"cell_A": [[9.32, 0.0, 0.0], [-4.66, 8.071, 0.0], [0.0, 0.0, 46.08]], "symbols": "Ca O O O Ca Ca Ca P P P O O O O O O F O O O Ca Ca O O O Ca Ca Ca P P P O O O O O O F O O O Ca Ca O O O Ca Ca Ca P P P O O O O O O F O O O Ca Ca O O O Ca Ca Ca P P P O O O O O O F O O O Ca Ca O O O Ca Ca Ca P P P O O O O O O F O O O Ca Ca O O O Ca Ca Ca P P P O O O O O O F O O O Ca W W W W W W W W W W W W W W W W W W W W W W W W W W W W W W W W W W W W W W W W W W W W W W W W W W W W", "substrate_atoms": 126, "positions_from_the_learned_potential_A": [[-0.0, 5.38, 7.02], [1.78, 7.11, 7.17], [0.6, 2.98, 7.17], [-2.39, 6.06, 7.17], [3.58, 6.06, 8.51], [2.27, 0.08, 8.51], [8.11, 1.94, 8.51], [-2.68, 5.19, 8.41], [1.51, 3.16, 8.41], [1.17, 7.8, 8.41], [2.84, 2.43, 8.31], [5.79, 1.25, 8.32], [5.34, 4.39, 8.32], [-0.25, 7.18, 8.57], [-1.43, 4.27, 8.58], [1.67, 4.7, 8.57], [9.32, 0.0, 8.28], [0.73, 2.65, 9.65], [-2.73, 6.12, 9.65], [1.99, 7.37, 9.65], [4.66, 2.69, 9.89], [0.0, 5.38, 10.24], [3.88, 5.35, 10.64], [7.36, 2.03, 10.64], [2.74, 0.69, 10.64], [1.09, 2.0, 11.86], [2.38, 8.01, 11.86], [-3.47, 6.12, 11.86], [7.32, 2.97, 11.86], [3.09, 4.85, 11.86], [3.57, 0.25, 11.86], [1.67, 5.43, 11.87], [-0.88, 6.8, 11.87], [-0.79, 3.91, 11.87], [4.92, 1.0, 11.81], [6.0, 3.76, 11.81], [3.06, 3.31, 11.81], [-4.66, 8.07, 11.88], [2.78, 0.69, 13.1], [3.87, 5.31, 13.1], [7.33, 2.06, 13.1], [0.0, 5.38, 13.57], [4.66, 2.69, 13.58], [1.88, 7.38, 14.05], [0.79, 2.76, 14.05], [-2.67, 6.01, 14.05], [3.57, 6.06, 15.29], [2.28, 0.06, 15.29], [8.13, 1.95, 15.29], [-2.66, 5.1, 15.29], [1.58, 3.22, 15.29], [1.09, 7.83, 15.29], [2.99, 2.63, 15.29], [5.54, 1.28, 15.29], [5.44, 4.16, 15.29], [-0.27, 7.09, 15.29], [-1.34, 4.3, 15.29], [1.61, 4.76, 15.29], [0.0, 0.0, 15.29], [0.79, 2.76, 16.53], [-2.67, 6.01, 16.53], [1.88, 7.38, 16.53], [4.66, 2.69, 17.0], [0.0, 5.38, 17.01], [3.87, 5.31, 17.48], [7.33, 2.06, 17.48], [2.78, 0.69, 17.48], [1.09, 2.01, 18.72], [2.38, 8.01, 18.72], [-3.47, 6.12, 18.72], [7.32, 2.97, 18.72], [3.08, 4.85, 18.72], [3.57, 0.24, 18.72], [1.67, 5.44, 18.72], [-0.88, 6.79, 18.72], [-0.78, 3.91, 18.72], [4.93, 0.98, 18.72], [6.0, 3.77, 18.72], [3.05, 3.31, 18.72], [0.0, 0.0, 18.72], [2.78, 0.69, 19.96], [3.87, 5.31, 19.96], [7.33, 2.06, 19.96], [0.0, 5.38, 20.43], [4.66, 2.69, 20.44], [1.88, 7.38, 20.91], [0.79, 2.76, 20.91], [-2.67, 6.01, 20.91], [3.57, 6.06, 22.1], [2.28, 0.06, 22.1], [8.13, 1.95, 22.1], [-2.65, 5.1, 22.15], [1.57, 3.23, 22.15], [1.08, 7.82, 22.15], [2.99, 2.64, 22.17], [5.54, 1.27, 22.17], [5.45, 4.16, 22.17], [-0.27, 7.08, 22.19], [-1.33, 4.3, 22.19], [1.6, 4.77, 22.19], [9.32, 0.0, 22.18], [0.77, 2.75, 23.38], [-2.66, 6.02, 23.38], [1.89, 7.36, 23.38], [4.66, 2.69, 23.81], [-0.0, 5.38, 24.02], [3.92, 5.35, 24.35], [7.33, 2.0, 24.35], [2.72, 0.72, 24.35], [1.05, 2.02, 25.47], [2.38, 7.97, 25.47], [-3.43, 6.15, 25.47], [7.36, 2.92, 25.59], [3.11, 4.91, 25.58], [3.51, 0.24, 25.58], [1.78, 5.63, 25.68], [-1.11, 6.8, 25.68], [-0.67, 3.71, 25.69], [4.89, 0.91, 25.57], [6.09, 3.78, 25.57], [3.0, 3.38, 25.57], [4.66, 8.07, 25.55], [2.72, 0.87, 26.8], [4.05, 5.28, 26.8], [7.21, 1.92, 26.8], [4.66, 2.69, 27.18], [2.34, 1.35, 39.06], [-2.31, 6.73, 38.35], [4.68, 0.0, 37.62], [7.0, 1.35, 36.64], [-2.32, 6.73, 35.76], [4.67, 0.01, 34.89], [2.34, 1.35, 33.97], [-2.32, 6.73, 33.06], [4.68, 0.0, 32.19], [2.35, 1.33, 31.34], [-2.32, 6.74, 30.35], [4.75, 0.03, 29.6], [2.28, 1.23, 28.83], [7.0, 1.35, 39.06], [2.35, 6.73, 38.35], [0.02, 0.0, 37.62], [2.34, 1.35, 36.64], [2.34, 6.73, 35.76], [0.01, 0.01, 34.89], [7.0, 1.35, 33.97], [2.33, 6.73, 33.06], [0.01, 0.01, 32.22], [7.01, 1.37, 31.34], [2.34, 6.73, 30.35], [0.01, 0.01, 29.63], [7.12, 1.36, 28.83], [0.01, 5.38, 39.06], [0.02, 2.69, 38.35], [2.35, 4.04, 37.62], [4.67, 5.39, 36.64], [0.01, 2.7, 35.76], [2.34, 4.04, 34.89], [0.01, 5.39, 33.97], [0.01, 2.7, 33.06], [2.33, 4.03, 32.19], [0.01, 5.39, 31.29], [0.0, 2.7, 30.35], [2.32, 3.96, 29.6], [0.0, 5.38, 28.86], [4.67, 5.38, 39.06], [4.68, 2.69, 38.35], [-2.31, 4.04, 37.62], [0.01, 5.39, 36.64], [4.67, 2.7, 35.76], [-2.32, 4.04, 34.89], [4.67, 5.39, 33.97], [4.67, 2.7, 33.07], [-2.33, 4.05, 32.19], [4.64, 5.39, 31.34], [4.67, 2.69, 30.38], [6.94, 4.1, 29.6], [4.58, 5.5, 28.83]], "relaxed_positions_A": [[-0.0, 5.38, 7.02], [1.78, 7.11, 7.17], [0.6, 2.98, 7.17], [-2.39, 6.06, 7.17], [3.58, 6.06, 8.51], [2.27, 0.08, 8.51], [8.11, 1.94, 8.51], [-2.68, 5.19, 8.41], [1.51, 3.16, 8.41], [1.17, 7.8, 8.41], [2.84, 2.43, 8.31], [5.79, 1.25, 8.32], [5.34, 4.39, 8.32], [-0.25, 7.18, 8.57], [-1.43, 4.27, 8.58], [1.67, 4.7, 8.57], [9.32, 0.0, 8.28], [0.73, 2.65, 9.65], [-2.73, 6.12, 9.65], [1.99, 7.37, 9.65], [4.66, 2.69, 9.89], [0.0, 5.38, 10.24], [3.88, 5.35, 10.64], [7.36, 2.03, 10.64], [2.74, 0.69, 10.64], [1.09, 2.0, 11.86], [2.38, 8.01, 11.86], [-3.47, 6.12, 11.86], [7.32, 2.97, 11.86], [3.09, 4.85, 11.86], [3.57, 0.25, 11.86], [1.67, 5.43, 11.87], [-0.88, 6.8, 11.87], [-0.79, 3.91, 11.87], [4.92, 1.0, 11.81], [6.0, 3.76, 11.81], [3.06, 3.31, 11.81], [-4.66, 8.07, 11.88], [2.78, 0.69, 13.1], [3.87, 5.31, 13.1], [7.33, 2.06, 13.1], [0.0, 5.38, 13.57], [4.66, 2.69, 13.58], [1.88, 7.38, 14.05], [0.79, 2.76, 14.05], [-2.67, 6.01, 14.05], [3.57, 6.06, 15.29], [2.28, 0.06, 15.29], [8.13, 1.95, 15.29], [-2.66, 5.1, 15.29], [1.58, 3.22, 15.29], [1.09, 7.83, 15.29], [2.99, 2.63, 15.29], [5.54, 1.28, 15.29], [5.44, 4.16, 15.29], [-0.27, 7.09, 15.29], [-1.34, 4.3, 15.29], [1.61, 4.76, 15.29], [0.0, 0.0, 15.29], [0.79, 2.76, 16.53], [-2.67, 6.01, 16.53], [1.88, 7.38, 16.53], [4.66, 2.69, 17.0], [0.0, 5.38, 17.01], [3.87, 5.31, 17.48], [7.33, 2.06, 17.48], [2.78, 0.69, 17.48], [1.09, 2.01, 18.72], [2.38, 8.01, 18.72], [-3.47, 6.12, 18.72], [7.32, 2.97, 18.72], [3.08, 4.85, 18.72], [3.57, 0.24, 18.72], [1.67, 5.44, 18.72], [-0.88, 6.79, 18.72], [-0.78, 3.91, 18.72], [4.93, 0.98, 18.72], [6.0, 3.77, 18.72], [3.05, 3.31, 18.72], [0.0, 0.0, 18.72], [2.78, 0.69, 19.96], [3.87, 5.31, 19.96], [7.33, 2.06, 19.96], [0.0, 5.38, 20.43], [4.66, 2.69, 20.44], [1.88, 7.38, 20.91], [0.79, 2.76, 20.91], [-2.67, 6.01, 20.91], [3.57, 6.07, 22.14], [2.28, 0.06, 22.14], [8.13, 1.94, 22.14], [-2.65, 5.1, 22.15], [1.57, 3.23, 22.15], [1.08, 7.82, 22.15], [3.0, 2.65, 22.14], [5.52, 1.27, 22.14], [5.46, 4.15, 22.14], [-0.27, 7.07, 22.18], [-1.33, 4.3, 22.18], [1.6, 4.77, 22.18], [9.32, -0.0, 22.09], [0.78, 2.74, 23.38], [-2.67, 6.02, 23.38], [1.89, 7.37, 23.38], [4.66, 2.69, 23.82], [0.0, 5.38, 24.03], [3.95, 5.33, 24.31], [7.3, 1.99, 24.31], [2.73, 0.76, 24.31], [1.03, 2.05, 25.55], [2.37, 7.93, 25.55], [-3.4, 6.16, 25.55], [7.33, 2.91, 25.54], [3.14, 4.9, 25.54], [3.51, 0.27, 25.54], [1.8, 5.6, 25.63], [-1.09, 6.83, 25.62], [-0.71, 3.72, 25.62], [4.9, 0.93, 25.53], [6.06, 3.78, 25.53], [3.02, 3.36, 25.52], [4.66, 8.07, 25.42], [2.71, 0.89, 26.75], [4.07, 5.28, 26.75], [7.2, 1.91, 26.75], [4.66, 2.7, 27.15], [2.34, 1.35, 39.0], [-2.32, 6.73, 38.29], [4.67, -0.0, 37.56], [7.0, 1.35, 36.58], [-2.32, 6.73, 35.7], [4.67, 0.0, 34.83], [2.34, 1.35, 33.91], [-2.32, 6.73, 32.97], [4.66, 0.01, 32.11], [2.34, 1.34, 31.31], [-2.34, 6.72, 30.24], [4.7, 0.04, 29.54], [2.32, 1.21, 28.8], [7.0, 1.35, 39.0], [2.34, 6.73, 38.29], [0.01, -0.0, 37.56], [2.34, 1.35, 36.58], [2.34, 6.73, 35.7], [0.01, 0.0, 34.83], [6.99, 1.35, 33.91], [2.33, 6.73, 32.97], [-0.0, 0.01, 32.14], [7.01, 1.36, 31.31], [2.32, 6.76, 30.24], [-0.01, 0.01, 29.55], [7.12, 1.42, 28.79], [0.01, 5.38, 39.0], [0.01, 2.69, 38.29], [2.34, 4.03, 37.56], [4.67, 5.38, 36.58], [0.01, 2.69, 35.7], [2.34, 4.04, 34.83], [0.01, 5.39, 33.91], [0.01, 2.7, 32.97], [2.32, 4.04, 32.11], [-0.0, 5.39, 31.26], [0.03, 2.69, 30.23], [2.31, 4.01, 29.54], [0.0, 5.39, 28.83], [4.67, 5.38, 39.0], [4.67, 2.69, 38.29], [-2.32, 4.03, 37.56], [0.01, 5.38, 36.58], [4.67, 2.69, 35.7], [-2.32, 4.04, 34.83], [4.66, 5.39, 33.91], [4.67, 2.7, 32.99], [-2.33, 4.05, 32.12], [4.65, 5.39, 31.31], [4.66, 2.7, 30.3], [6.94, 4.07, 29.54], [4.55, 5.46, 28.8]], "largest_force_eV_per_A": 0.041}, "notes_on_the_results": {"warnings": ["Ca₅P₃O₁₂F's bare levels, and so the dipole, are those of its partly filled plane, and may be far from a real surface's. So may the line-up, where the crystals hardly bond."]}, "run_times": ["structure search with the learned potential PET-MAD and D3 (178 atoms): 593 s on 16 vCPUs (AMD EPYC).", "r²SCAN+rVV10 potentials and edges of a bulk crystal in our DFT code (42 atoms): 20 s on 16 vCPUs (AMD EPYC).", "HSE06 band edges of a bulk crystal in our DFT code (42 atoms): 17 s on 60 vCPUs (AMD EPYC).", "r²SCAN+rVV10 relaxation of a slab in our DFT code, 3 runs (52 to 178 atoms): 114 to 875 s each on 16 vCPUs (Intel Xeon).", "r²SCAN+rVV10 single point of a slab in our DFT code (178 atoms): 212 s on 60 vCPUs (AMD EPYC).", "r²SCAN+rVV10 single point of a slab in our DFT code, 2 runs (52 to 126 atoms): 47 to 159 s each on 16 vCPUs (Intel Xeon)."]}